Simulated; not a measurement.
{"property": "segregation of a dopant, solute or vacancy to a planar fault", "host": "Cu", "host_structure": "fcc", "fault": "top of the slip by 1/6[1 1 -2] on (1 1 1)", "guest": "S on a site of Cu", "series": ["Guests on sites of Cu at the top of the slip by 1/6[1 1 -2] on (1 1 1) in fcc Cu"], "definition": "A segregation energy is that of the cell with the guest at a site, less that with it at the reference, 11.4 Å from the fault's middle. A negative one means that the fault binds the guest. The crystal has slipped by 0.53 of the vector, where its energy is highest, so a negative one lowers the barrier to slip.", "method": "r²SCAN, with plane waves and PAW, in a fixed periodic cell of 132 sites, in which the faults lie 23 Å apart and the guest 8.8 Å from its images. The learned potential PET-MAD, which knows no charge, relaxed 15 starts, with the guest or its neighbours pushed off each site. r²SCAN relaxed every atom, from each ideal site, keeping each start's symmetry, with each atomic plane's centre held sideways. The plane waves faded out smoothly about a cutoff of 450 eV, with Gaussian smearing of 0.2 eV, and energies are taken to zero width. It was relaxed on 4×4×1 k-points, and its energy is on 7×7×2. The DFT code's search for lower electronic states ran on each final structure, on the coarser mesh, and included magnetic ones. PBEsol and RPBE repeated the main sites as single points on r²SCAN's structures, at 360 and 360 eV. The structures were scaled by 0.997 for PBEsol and 1.027 for RPBE, which brings the pure host to that functional's own volume. There is no spin–orbit coupling, and no vibration or temperature. Neighbours are listed out to 3.08 Å, or to 1.22 times the nearest one's distance if that is more.", "known_errors": "These segregation energies haven't been checked against measurements. Wider or longer cells, or denser k-meshes, moved the energies of ten substitutional solutes in nonmagnetic elemental metals by 0.005 eV (5%) on average, and at most by 0.02. Larger cells weren't tried in compounds. A search with three times the starts and no symmetry changed one of 13 cases drawn at random, none of them an interstitial, by over 0.01 eV. That was Ni in TiN, by 0.06, which can leave its site in several directions. A metal's expansion is an estimate, corrected by the finer mesh's stress and a guessed stiffness, and can differ by 0.05 Å from its relaxed structure's.", "segregation_energy_on_the_site_nearest_the_fault's_middle_eV": {"r2SCAN": -0.188, "PBEsol": -0.179, "RPBE": -0.154}, "agreement": "The methods agree on the sign. They span 0.034, or 20% of their mean size.", "sites": [{"height_ang": -1.06, "segregation_energy_eV": {"r2SCAN": -0.188, "PBEsol": -0.179, "RPBE": -0.154}, "r2SCAN": {"without_the_guest": {"neighbours_ang": "2 Cu at 2.471, 9 Cu at 2.529, 1 Cu at 3.018, 1 Cu at 3.081", "bader_charge_e": 0.0}, "neighbours_ang": "3 Cu at 2.497, 2 Cu at 2.509, 4 Cu at 2.556, 2 Cu at 2.612", "move_off_the_site_ang": 0.07, "bader_charge_e": -0.75, "segregation_on_the_coarser_mesh_eV": -0.181}}, {"height_ang": -3.13, "segregation_energy_eV": {"r2SCAN": -0.035, "PBEsol": -0.037, "RPBE": -0.026}, "r2SCAN": {"without_the_guest": {"neighbours_ang": "12 Cu at 2.529", "bader_charge_e": 0.0}, "neighbours_ang": "1 Cu at 2.533, 2 Cu at 2.540, 2 Cu at 2.548, 2 Cu at 2.555, 2 Cu at 2.565, 2 Cu at 2.599, 1 Cu at 2.605", "move_off_the_site_ang": 0.05, "bader_charge_e": -0.75, "segregation_on_the_coarser_mesh_eV": -0.039}}, {"height_ang": -5.19, "segregation_energy_eV": {"r2SCAN": -0.001}, "r2SCAN": {"without_the_guest": {"neighbours_ang": "12 Cu at 2.528", "bader_charge_e": 0.0}, "neighbours_ang": "6 Cu at 2.557, 6 Cu at 2.566", "move_off_the_site_ang": 0.0, "bader_charge_e": -0.75, "segregation_on_the_coarser_mesh_eV": -0.009}}, {"height_ang": -9.32, "segregation_energy_eV": {"r2SCAN": -0.001}, "r2SCAN": {"without_the_guest": {"neighbours_ang": "12 Cu at 2.528", "bader_charge_e": 0.0}, "neighbours_ang": "6 Cu at 2.558, 6 Cu at 2.566", "move_off_the_site_ang": 0.0, "bader_charge_e": -0.75, "segregation_on_the_coarser_mesh_eV": -0.005}}, {"height_ang": -11.39, "role": "the reference", "stands_at_eV": 0.0, "r2SCAN": {"without_the_guest": {"neighbours_ang": "12 Cu at 2.528", "bader_charge_e": 0.0}, "neighbours_ang": "6 Cu at 2.557, 6 Cu at 2.566", "move_off_the_site_ang": 0.0, "bader_charge_e": -0.75}}], "change_in_the_fault's_energy_for_each_percent_of_those_sites_mJ_per_m2": {"about": "It's an estimate for dilute guests spread at random, with no segregation. One part sums the energies on the 6 atomic planes of Cu nearest the fault, and is uncertain by about 0.9, from the reference alone. The other is from the fault's own stress, as each per cent changes the lattice by +0.116%, taken as alike along all axes.", "r2SCAN": -12.0, "its_parts": {"from_the_sites": -12.9, "from_the_lattice": 1.0}}, "relaxation_volume_at_the_reference_from_the_cell's_pressure_r2SCAN_ang3": 4.0, "clean_fault_r2SCAN": {"energy_mJ_per_m2": 187, "expansion_along_the_normal_ang": 0.06, "volume_for_each_site_ang3": 11.46}, "perfect_crystal_r2SCAN": {"space_group": "Fm-3m (225)", "unstrained_cell_to_which_the_indices_refer": {"a_ang": 3.576, "b_ang": 3.576, "c_ang": 3.576, "alpha": 90.0, "beta": 90.0, "gamma": 90.0}, "bulk_modulus_at_fixed_shape_and_sites_GPa": 162}, "structures_r2SCAN": {"about": "The atoms are those nearest the guest, in Å from it, with z along the fault's normal.", "cell_ang": [[7.585, -4.379, 0.0], [0.0, 8.759, 0.0], [-0.594, -0.343, 22.775]], "at_a_height_of_-1.06_ang": ["S 0.000 0.000 0.000", "Cu -1.227 -0.709 -2.054", "Cu -0.533 1.141 2.158", "Cu 0.722 -1.033 2.158", "Cu -1.234 -2.184 0.047", "Cu -2.508 0.023 0.047", "Cu 0.056 1.508 -2.061", "Cu 1.334 -0.705 -2.061", "Cu 1.335 -2.182 0.029", "Cu -1.222 2.247 0.029", "Cu 1.341 2.241 0.047", "Cu 2.611 0.041 0.047", "Cu -1.859 -1.073 2.217", "Cu 2.034 1.175 2.208", "Cu 0.049 -2.910 -2.049", "Cu -2.495 1.498 -2.049", "Cu 2.595 1.498 -2.043", "Cu -0.548 -3.235 2.172", "Cu -3.075 1.143 2.172", "Cu 3.252 -1.045 2.170", "Cu 0.721 3.339 2.170", "Cu -0.546 -0.315 4.226", "Cu -3.741 -2.160 0.041", "Cu -1.215 0.760 -4.104", "Cu 0.050 -1.432 -4.104", "Cu 0.058 -4.349 0.036", "Cu -3.737 2.225 0.036", "Cu -1.803 3.324 2.167", "Cu 1.977 -3.224 2.167", "Cu -1.218 3.674 -2.042"], "at_the_reference": ["S 0.000 0.000 0.000", "Cu 1.279 2.215 0.000", "Cu 2.557 0.000 0.000", "Cu -1.279 -2.215 0.000", "Cu -2.557 0.000 0.000", "Cu 1.279 -2.215 0.000", "Cu -1.279 2.215 0.000", "Cu -1.279 -0.738 -2.099", "Cu -1.278 0.738 2.099", "Cu 0.000 1.476 -2.099", "Cu 0.000 -1.476 2.099", "Cu 1.278 -0.738 -2.099", "Cu 1.279 0.738 2.099", "Cu -2.544 -1.469 2.087", "Cu 2.544 1.469 -2.087", "Cu 2.544 -1.469 2.087", "Cu 0.000 -2.938 -2.087", "Cu 0.000 2.938 2.087", "Cu -2.544 1.469 -2.087", "Cu 3.793 2.190 0.000", "Cu 0.000 4.379 0.000", "Cu 3.793 -2.190 0.000", "Cu 3.790 -0.724 -2.075", "Cu -1.268 -3.644 2.075", "Cu 1.268 3.644 -2.075", "Cu -3.790 0.724 2.075", "Cu -2.523 2.920 2.075", "Cu -1.267 3.645 -2.075", "Cu 1.267 -3.645 2.075", "Cu 2.523 -2.920 -2.075"]}, "run_times": ["r²SCAN relaxation of the perfect crystal, in the DFT code (1 atoms): 12 s on 8 vCPUs (AMD EPYC).", "r²SCAN single points of the perfect crystal, in the DFT code (11 atoms): 170 s on 8 vCPUs (AMD EPYC).", "r²SCAN relaxations and single points along a slip, in the DFT code, 2 runs (11 atoms): 108 to 1,056 s each on 16 vCPUs (AMD EPYC).", "a search of a guest's sites and forms on the learned potential PET-MAD (132 atoms): 56 s on 16 vCPUs (Intel Xeon).", "r²SCAN runs of the wide cell without a guest, in the DFT code, 2 runs (132 atoms): 85 to 477 s each on 16 vCPUs (AMD EPYC).", "r²SCAN relaxation and single point of a guest at one site, in the DFT code, 5 runs (132 atoms): 751 to 1,184 s each on 16 vCPUs (AMD EPYC).", "PBEsol search for the perfect crystal's volume, in the DFT code (1 atoms): 4 s on 8 vCPUs (AMD EPYC).", "PBEsol single points on r²SCAN's structures, in the DFT code, 3 runs (132 atoms): 305 to 532 s each on 16 vCPUs (AMD EPYC).", "RPBE search for the perfect crystal's volume, in the DFT code (1 atoms): 6 s on 8 vCPUs (AMD EPYC).", "RPBE single points on r²SCAN's structures, in the DFT code, 3 runs (132 atoms): 389 to 588 s each on 16 vCPUs (AMD EPYC)."]}